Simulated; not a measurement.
{"formula": "RaP3", "space_group": "C2/m", "property": "electric field gradients and quadrupole couplings", "method": {"name": "r²SCAN+rVV10", "program": "dft", "known_error": "In our tests on 74 crystals, 83 quadrupole couplings of various elements lay typically 10% from the measured ones, and within 25% four times in five, though small ones can be far off."}, "notes": ["The gradients are for atoms at rest. Vzz is the tensor's principal value of largest size. A site's number counts its element's sites in the structure's order.", "We haven't compared a gradient at Ra with measurement, so the known error doesn't cover it.", "The values leave out spin–orbit coupling.", "The remaining notes are on the crystal's structure and ground state.", "Nearly all the compounds of Ra from which the hull is built are copies of like elements' compounds, so a missing competing phase is likelier than usual."], "caution": "The crystal's structure or ground state is in some doubt; see the notes after the results.", "values": {"sites": {"Ra": {"Vzz_1e21_V_per_m2": -4.43, "asymmetry": 0.71}, "P1": {"Vzz_1e21_V_per_m2": -8.51, "asymmetry": 0.29, "Vzz_axis": "at 69° to its shortest bond (to P)"}, "P2": {"Vzz_1e21_V_per_m2": -10.3, "asymmetry": 0.72, "Vzz_axis": "at 90° to its shortest bond (to P)"}}}, "structure": {"cell": {"a": 11.943, "b": 7.742, "c": 4.873, "beta": 112.39}, "sites": [["Ra", "4i", 0.1735, 0, 0.31], ["P", "4i", 0.4114, 0, 0.0271], ["P", "8j", 0.0807, 0.2694, 0.7067]], "relaxed_in": "r²SCAN+rVV10", "starting_structure": "a guess, made by putting other elements into another crystal's structure, with its cell estimated from like compounds, by learned potentials and a fit to DFT's volumes"}, "ground_state": {"method": "r²SCAN+rVV10", "program": "dft", "energy_above_hull_meV_per_atom": 0, "magnetic_order": "none"}, "notes_on_the_results": {"notes": ["By Löwdin's projections, P1's p orbital along the axis of Vzz holds 1.38 electrons, and the two across it 0.99 each on average; P2's p orbital along the axis of Vzz holds 1.53 electrons, and the two across it 1.06 each on average. These counts move charge from anions to cations, so they compare only between sites with like neighbours, and to about 0.03 electron. In our tests such counts followed large changes of a gradient, but not always those of about 10%.", "The remaining notes are on the crystal's structure and ground state.", "At its size, the gap in r²SCAN+rVV10 is typically 20 to 40% too narrow, by our tests, and can be under half the real one."]}, "run_times": {"this_property": ["r²SCAN+rVV10 single point with electric field gradients (8 atoms, 192 k-points): 36 s on 4 vCPUs (Intel Xeon).", "r²SCAN+rVV10 single point (8 atoms, 192 k-points): 51 s on 4 vCPUs (Intel Xeon).", "Together these used 5.8 vCPU-minutes."]}}